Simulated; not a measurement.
{"formula": "SnTc2F8", "space_group": "C2/m", "property": "altermagnetism and spin splitting", "method": {"name": "r²SCAN+rVV10", "program": "our DFT code", "known_error": "Its classing of a given order agreed with a second analysis for all 137 antiferromagnets in our tests, so it is as sure as the calculated order and structure."}, "notes": ["The values leave out spin–orbit coupling.", "The remaining notes are on the crystal's structure and ground state.", "Without a U, the gap in r²SCAN+rVV10 of a compound with moments on an open d shell can be several times too narrow.", "r²SCAN+rVV10 can choose the wrong magnetic order, or give one to a crystal that really has none."], "structure": {"cell": {"a": 8.166, "b": 7.921, "c": 5.301, "beta": 112.98}, "sites": [["Sn", "2a", 0, 0, 0], ["Tc", "4i", 0.4365, 0, 0.7815], ["F", "4i", 0.1913, 0, 0.7359], ["F", "4i", 0.3434, 0, 0.2933], ["F", "8j", 0.0764, 0.2585, 0.2722]], "relaxed_in": "r²SCAN+rVV10", "starting_structure": "a guess, made by putting other elements into another crystal's structure, and relaxing or resizing it with learned potentials"}, "values": {"is_altermagnet": false, "largest_spin_moment_within_a_sphere_μB": 0.93}, "ground_state": {"method": "r²SCAN+rVV10", "program": "our DFT code", "energy_above_hull_meV_per_atom": 6, "magnetic_order": "antiferromagnetic"}, "repeats": [{"of": "an analysis of altermagnetism", "report": ["VASP calculated it again in r²SCAN+rVV10, from its magnetic order and with no atom moved. The largest moment in an atom's sphere is 0.94 μB, where it was 0.93.", "Spin symmetry: it isn't an altermagnet, since a translation takes one spin's atoms to the other's, which makes the two spins' bands the same at every k-point. None of the orders that the ground state searched is one.", "VASP made no search of its own for magnetic orders."], "run_times": {"this_calculation": ["VASP, r²SCAN+rVV10 single point (22 atoms, 18 k-points, spin-polarised, light settings): 12 min on 4 vCPUs (Intel Xeon).", "VASP, r²SCAN+rVV10 single point (22 atoms, 75 k-points, spin-polarised): 9.6 min on 16 vCPUs (AMD EPYC).", "Together these used 3.3 vCPU-hours."]}}], "notes_on_the_results": {"notes": ["In the calculated order, spins are opposed in all of the Tc–Tc pairs at 2.14 Å. The real crystal's pattern can be another.", "It isn't an altermagnet, since a translation takes one spin's atoms to the other's, which makes the two spins' bands the same at every k-point. None of the orders that were searched is one."]}}